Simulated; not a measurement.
{"series": "Thermal ALD on Al₃Ti(110) from Ti(CH3CH(CH3)O)4", "what_changes": "the co-reactant", "about": "These values are gathered from the members' own records, and the series may have further members that aren't given here. A pair of members is compared in the methods that have both. The methods disagree on it if two put it in opposite orders, each by more than any stated margin, and it's otherwise too close to tell if one is within that margin. Signs are counted likewise. A percentage is null where the mean size is within the margin. Agreement between methods doesn't show that they're right.", "quantities": [{"quantity": "the width of the film's window of self-limited growth up to 400 °C, in K (25 for each temperature in it)", "methods_and_checks": ["Our own mean-field simulations of thermal ALD on one face of the film, every 25 °C from 50 to 650 °C, with rate constants from plane-wave DFT: rev-vdW-DF2's structures and vibrations, and each functional's single points. Doses are 10 Pa of the precursor for 2 s and 100 Pa of each co-reactant for 10 s. optB88-vdW is close kin to rev-vdW-DF2, and RPBE has no dispersion, which can give a molecule a false barrier to landing. The model has only the film's own surface and buries free carbon only where a quantity says so, so it can miss the decomposition that ends a real window. It assumes that by-products never return, so that an uphill cycle can run, that a dose of Si or B limits itself, and that just one layer of a compound film can react in a cycle, and mixes freely. It also assumes that H and a co-reactant's own species don't crowd the precursor's, though in DFT's layers they do. Many windows rest on that, so a note gives rev-vdW-DF2's value with shared crowding where it differs. Each cycle has its own list of steps, whose choice can change a carbon-bearing precursor's growth hundreds of times, and decide whether there is any. A full layer can jam, since a step's products need their whole size in it, which can give a false lack of growth. Growth can be very sensitive to those sizes: making one residue 7% smaller cut one cycle's a hundredfold, and giving fragments that differ only in H their own sizes, in place of one, moved some onsets by over 200 K, in several functionals alike. Growth counts as the film's where it's near its composition, the precursor doesn't go on depositing with its residues, and no one foreign solid stays favoured, with over one atom a nm² of its foreign elements on the face, through all the doses (in unlimited growth, the precursor's) of the last cycle, or of most of the last ones where they swing. One usually is after some dose, so a real film may be impure. Growth doesn't count as self-limited where a longer dose of the precursor, or of a co-reactant with Al or Zn, was found to raise the deposit steeply, to several layers. All four functionals put every checked deposition from a halide, a carbonyl or RuO4 too far uphill, by about half of its enthalpy's mean size, so a lack of growth, or etching, may be false even where they agree. This model missed our pass mark against published processes (70% of each outcome right, and temperatures within 50 K, better than guessing their median and 75% in order). So did an earlier version, whose cases guided its changes. It ran at its own doses, on flat faces, and is fitted to no case, but wasn't built blind to any. Growth counted, self-limited or not, at any temperature that the paper tried, unless one foreign solid stayed favoured. The figures are rev-vdW-DF2's. Its new cases are too few for a pass. Of 6 processes that grew the metal, it grew it in 3, but all of those are just old cases with one more dose. In 6 that grew an oxide or a nitride, it grew no metal, but nothing else either. For 7 precursors, its temperatures of decomposition were a mean 219 K from the published ones (42% of the absolute temperature; +162 K with its sign), or 120 K (23%; +40 K) if their carbon can become graphite, against 85 K for guessing their median. Many of the published ones are only upper bounds, and one is disputed. On the old cases, which are no test of the changes, it grew the metal in 19 of the 24 that did (RPBE in 4, and rev-vdW-DF2 in 2 if every adsorbate crowds every other), and wrongly in 3 of the 11 that didn't. It was off by 78 K (16%; +58 K) in 18 lowest reported temperatures of growth, against 47 K for guessing, and by 267 K (50%; +255 K) in 8 of decomposition, or 126 K (24%; +37 K) with graphite, against 86 K. Temperatures outside 50 to 650 °C count as those ends, and without graphite 9 of the 15 precursors didn't decompose below 650 °C. Most of the processes that grew the metal burn the ligands of Ru, Rh or Ir, and none confirms the model's growth from a chloride, or of a silicide or an aluminide. The model also missed our pass mark on published processes for Co, Cu, Ni, Pt, W and four nitrides, with no silicide or aluminide among them. They were listed beforehand, but the model was then changed after runs on closely related cycles, and a few weren't calculated. In rev-vdW-DF2 it grew the metal in 13 of 15 that did (7 if every adsorbate crowds every other, and 4 in RPBE), though two of those were only a Cu precursor's own decomposition. The count stayed at 13 until more of nitrogen's steps were added, which made it 14, but that came after these results had been seen, so the gain is no test. It grew the metal in just 2 of 12 more that had been set aside as poorer tests. It grew a conducting nitride in 2 of 10 that did, and only from 450 °C. Of 28 that gave an oxide, another nitride or nothing, it wrongly grew the conductor in 11 (4 with that crowding), and nothing in 14. With O₂ or O₃ as the only co-reactant, all 12 processes of Co, Cu, Ni and W really gave oxides, but it gave the metal in 7. It was off by a mean 122 K (23% of the absolute temperature; +89 K with its sign) in 11 lowest reported temperatures of growth, most of all on the nitrides, against 79 K for guessing their median. In 11 temperatures of decomposition, many only bounds and none on Cu or Ni, it was off by 264 K (51%; +264 K), or 135 K (26%; +84 K) with graphite, against 66 K. Those figures count as 650 °C the 2 that didn't grow below that, and the 7 that didn't decompose (1 with graphite)."], "members": [{"member": "Al(C2H5)3", "note": "The precursor's carbon has no sink in the model's main runs, so any that stays shuts the face, and limits the growth by assumption. A lack of deposition by the precursor alone, or a window's upper end, is therefore no sign that it's stable. In the other limit, if its carbon can also become graphite with no barrier, which may be too easy, the precursor alone still stops up to 650 °C in rev-vdW-DF2. Other residues, or fragments that don't reach bare C, can still shut the face, so that is no sign of stability either. Near or below the simulated amounts of C* and O*, DFT's layers rebuild the face or react, so their saturation is unsure, and a real face may go on reacting.", "rev-vdW-DF2": 0.0, "r²SCAN+rVV10": 0.0, "optB88-vdW": 0.0, "RPBE": 0.0}, {"member": "Al(CH3)2Cl and then H2", "note": "The precursor's carbon has no sink in the model's main runs, so any that stays shuts the face, and limits the growth by assumption. A lack of deposition by the precursor alone, or a window's upper end, is therefore no sign that it's stable. In the other limit, if its carbon can also become graphite with no barrier, which may be too easy, the precursor alone still stops up to 650 °C in rev-vdW-DF2. Other residues, or fragments that don't reach bare C, can still shut the face, so that is no sign of stability either. Up to 400 °C the film is etched as TiCl4 in only some functionals (225 to 275 °C in RPBE), so that may be their error. Near or below the simulated amounts of O*, DFT's layers rebuild the face or react, so their saturation is unsure, and a real face may go on reacting.", "rev-vdW-DF2": 0.0, "r²SCAN+rVV10": 0.0, "optB88-vdW": 0.0, "RPBE": 0.0}, {"member": "Al(CH3)3", "note": "The precursor's carbon has no sink in the model's main runs, so any that stays shuts the face, and limits the growth by assumption. A lack of deposition by the precursor alone, or a window's upper end, is therefore no sign that it's stable. In the other limit, if its carbon can also become graphite with no barrier, which may be too easy, the precursor alone still stops up to 650 °C in rev-vdW-DF2. Other residues, or fragments that don't reach bare C, can still shut the face, so that is no sign of stability either. Near or below the simulated amounts of C* and O*, DFT's layers rebuild the face or react, so their saturation is unsure, and a real face may go on reacting.", "rev-vdW-DF2": 0.0, "r²SCAN+rVV10": 0.0, "optB88-vdW": 0.0, "RPBE": 0.0}, {"member": "Al(CH3)3 and then H2", "note": "The precursor's carbon has no sink in the model's main runs, so any that stays shuts the face, and limits the growth by assumption. A lack of deposition by the precursor alone, or a window's upper end, is therefore no sign that it's stable. In the other limit, if its carbon can also become graphite with no barrier, which may be too easy, the precursor alone still stops up to 650 °C in rev-vdW-DF2. Other residues, or fragments that don't reach bare C, can still shut the face, so that is no sign of stability either. Near or below the simulated amounts of C* and O*, DFT's layers rebuild the face or react, so their saturation is unsure, and a real face may go on reacting.", "rev-vdW-DF2": 0.0, "r²SCAN+rVV10": 0.0, "optB88-vdW": 0.0, "RPBE": 0.0}, {"member": "Al(CH3CH(CH2)CH3)3", "note": "The precursor's carbon has no sink in the model's main runs, so any that stays shuts the face, and limits the growth by assumption. A lack of deposition by the precursor alone, or a window's upper end, is therefore no sign that it's stable. In the other limit, if its carbon can also become graphite with no barrier, which may be too easy, the precursor alone still stops up to 650 °C in rev-vdW-DF2. Other residues, or fragments that don't reach bare C, can still shut the face, so that is no sign of stability either. Near or below the simulated amounts of O*, DFT's layers rebuild the face or react, so their saturation is unsure, and a real face may go on reacting.", "rev-vdW-DF2": 0.0, "r²SCAN+rVV10": 0.0, "optB88-vdW": 0.0, "RPBE": 0.0}, {"member": "Al(N(CH3)2)3 and then H2", "note": "The precursor's carbon has no sink in the model's main runs, so any that stays shuts the face, and limits the growth by assumption. A lack of deposition by the precursor alone, or a window's upper end, is therefore no sign that it's stable. In the other limit, if its carbon can also become graphite with no barrier, which may be too easy, the precursor alone still stops up to 650 °C in rev-vdW-DF2. Other residues, or fragments that don't reach bare C, can still shut the face, so that is no sign of stability either. Near or below the simulated amounts of C*, N* and O*, DFT's layers rebuild the face or react, so their saturation is unsure, and a real face may go on reacting.", "rev-vdW-DF2": 0.0, "r²SCAN+rVV10": 0.0, "optB88-vdW": 0.0, "RPBE": 0.0}, {"member": "AlCl3 and then H2", "note": "The precursor's carbon has no sink in the model's main runs, so any that stays shuts the face, and limits the growth by assumption. A lack of deposition by the precursor alone, or a window's upper end, is therefore no sign that it's stable. In the other limit, if its carbon can also become graphite with no barrier, which may be too easy, the precursor alone still stops up to 650 °C in rev-vdW-DF2. Other residues, or fragments that don't reach bare C, can still shut the face, so that is no sign of stability either. In rev-vdW-DF2 at 325 to 400 °C a dose converts or removes nearly all of the main solid in the one layer within reach, so with a deeper reach it might go on. Near or below the simulated amounts of Cl* and O*, DFT's layers rebuild the face or react, so their saturation is unsure, and a real face may go on reacting.", "rev-vdW-DF2": 0.0, "r²SCAN+rVV10": 0.0, "optB88-vdW": 0.0, "RPBE": 0.0}, {"member": "AlH(CH3)2", "note": "The precursor's carbon has no sink in the model's main runs, so any that stays shuts the face, and limits the growth by assumption. A lack of deposition by the precursor alone, or a window's upper end, is therefore no sign that it's stable. In the other limit, if its carbon can also become graphite with no barrier, which may be too easy, the precursor alone still stops up to 650 °C in rev-vdW-DF2. Other residues, or fragments that don't reach bare C, can still shut the face, so that is no sign of stability either. Near or below the simulated amounts of O*, DFT's layers rebuild the face or react, so their saturation is unsure, and a real face may go on reacting.", "rev-vdW-DF2": 0.0, "r²SCAN+rVV10": 0.0, "optB88-vdW": 0.0, "RPBE": 0.0}, {"member": "AlH3(N(CH3)3)", "note": "The precursor's carbon has no sink in the model's main runs, so any that stays shuts the face, and limits the growth by assumption. A lack of deposition by the precursor alone, or a window's upper end, is therefore no sign that it's stable. In the other limit, if its carbon can also become graphite with no barrier, which may be too easy, the precursor alone still stops up to 650 °C in rev-vdW-DF2. Other residues, or fragments that don't reach bare C, can still shut the face, so that is no sign of stability either. Near or below the simulated amounts of O*, DFT's layers rebuild the face or react, so their saturation is unsure, and a real face may go on reacting.", "rev-vdW-DF2": 0.0, "r²SCAN+rVV10": 0.0, "optB88-vdW": 0.0, "RPBE": 0.0}, {"member": "AlI3 and then H2", "note": "The precursor's carbon has no sink in the model's main runs, so any that stays shuts the face, and limits the growth by assumption. A lack of deposition by the precursor alone, or a window's upper end, is therefore no sign that it's stable. In the other limit, if its carbon can also become graphite with no barrier, which may be too easy, the precursor alone still stops up to 650 °C in rev-vdW-DF2. Other residues, or fragments that don't reach bare C, can still shut the face, so that is no sign of stability either. In rev-vdW-DF2 at 350 to 400 °C a dose converts or removes nearly all of the main solid in the one layer within reach, so with a deeper reach it might go on. Near or below the simulated amounts of O*, DFT's layers rebuild the face or react, so their saturation is unsure, and a real face may go on reacting.", "rev-vdW-DF2": 0.0, "r²SCAN+rVV10": 0.0, "optB88-vdW": 0.0, "RPBE": 0.0}], "agreement": {"margin": 25.0, "all methods but RPBE": {"on_each_member's_sign": {"agree": 0, "disagree": 0, "too_close_to_tell": 10}, "on_each_pair's_order": {"agree": 0, "disagree": 0, "too_close_to_tell": 45}}, "all methods": {"on_each_member's_sign": {"agree": 0, "disagree": 0, "too_close_to_tell": 10}, "on_each_pair's_order": {"agree": 0, "disagree": 0, "too_close_to_tell": 45}}, "r²SCAN+rVV10 against rev-vdW-DF2": {"on_each_member's_sign": {"agree": 0, "disagree": 0, "too_close_to_tell": 10}, "on_each_pair's_order": {"agree": 0, "disagree": 0, "too_close_to_tell": 45}, "mean_difference": 0.0, "mean_absolute_difference_as_percent_of_the_mean_size": null, "mean_absolute_difference_in_changes_between_members_as_percent_of_their_mean_size": null}, "optB88-vdW against rev-vdW-DF2": {"on_each_member's_sign": {"agree": 0, "disagree": 0, "too_close_to_tell": 10}, "on_each_pair's_order": {"agree": 0, "disagree": 0, "too_close_to_tell": 45}, "mean_difference": 0.0, "mean_absolute_difference_as_percent_of_the_mean_size": null, "mean_absolute_difference_in_changes_between_members_as_percent_of_their_mean_size": null}, "RPBE against rev-vdW-DF2": {"on_each_member's_sign": {"agree": 0, "disagree": 0, "too_close_to_tell": 10}, "on_each_pair's_order": {"agree": 0, "disagree": 0, "too_close_to_tell": 45}, "mean_difference": 0.0, "mean_absolute_difference_as_percent_of_the_mean_size": null, "mean_absolute_difference_in_changes_between_members_as_percent_of_their_mean_size": null}}}]}